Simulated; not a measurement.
{"formula": "Ni9Ga2S2", "space_group": "I-4m2", "property": "orbital make-up of the electronic states", "method": {"name": "r²SCAN, with Löwdin's projections of the states", "program": "our DFT code", "known_error": "In our tests on 61 crystals, our DFT code and VASP agreed within 0.05 eV on a centre and 1 point on a share nine times in ten, but another choice of orbitals often changes a share by 10 to 60% of itself, and typically moves a centre by 0.1 eV, or by 0.3 for an early metal's d and 0.7 for a metal's p."}, "notes": ["Our DFT code projects the states on free atoms' orbitals, made orthogonal by Löwdin's method, and our own script averages over energy, so counts and shares are approximate.", "A shell's centre is the mean energy of the middle 80% of its filled states, over all its element's atoms, and its marks are the means around their 10% and 90% points. Its count includes its share of the bonds, so a formally empty shell has one too.", "Energies are from the Fermi level, and states are counted down to −12 eV, or −17 for Ga 4s, Ga 4p and S 3p. A shell may have gaps between its marks, so its centre is a mean and needn't be a level. Weight in a distant band can pull a mark far out, and the centre too.", "Densities of states are of both spins, and are converged to about 5%, except beside narrow peaks and in dips. Those at the Fermi level are averaged over about 0.1 eV, so beside a steep edge they take in its tail.", "The rest of the states lies in shells that aren't named, such as most elements' outer s, or in no orbital, as between the atoms. Most metals' empty p shells aren't projected on, so their neighbours' counts and shares take in part of that weight."], "caution": "The crystal's structure or ground state is in some doubt; see the notes after the results.", "values": {"filled_shells": {"Ni 3d": {"electrons_per_atom": 8.9, "centre_eV": -1.96, "lower_mark_eV": -3.9, "upper_mark_eV": -0.6}, "Ga 4s": {"electrons_per_atom": 1.3, "centre_eV": -7.55, "lower_mark_eV": -9.7, "upper_mark_eV": -2.6}, "Ga 4p": {"electrons_per_atom": 2.6, "centre_eV": -4.21, "lower_mark_eV": -7.4, "upper_mark_eV": -1.8}, "S 3p": {"electrons_per_atom": 4.6, "centre_eV": -6.01, "lower_mark_eV": -7.6, "upper_mark_eV": -2.0}}, "states_at_the_fermi_level_per_eV_per_atom": 0.61, "mean_states_per_eV_per_atom_in_ranges_from_the_fermi_level": {"−1.5 to 0 eV": 1.71, "−0.3 to 0 eV": 0.95, "0 to 0.3 eV": 0.51, "0 to 1.5 eV": 0.43}, "shares_at_the_fermi_level_percent": {"Ni 3d": 80, "S 3p": 10, "Ga 4p": 2, "Ga 4s": 2, "the rest": 6}, "states_at_the_fermi_level_per_eV_per_atom_of_its_element": {"Ni 3d": 0.7, "Ga 4s": 0.084, "Ga 4p": 0.087, "S 3p": 0.39}}, "structure": {"cell": {"a": 3.573, "c": 24.391}, "sites": [["Ni", "2a", 0, 0, 0], ["Ni", "4e", 0, 0, 0.106], ["Ni", "4e", 0, 0, 0.2499], ["Ni", "4e", 0, 0, 0.3943], ["Ni", "4f", 0, 0.5, 0.1793], ["Ga", "4f", 0, 0.5, 0.6783], ["S", "4f", 0, 0.5, 0.0532]], "relaxed_in": "r²SCAN", "starting_structure": "a guess, made by putting other elements into another crystal's structure, and relaxing or resizing it with learned potentials"}, "ground_state": {"method": "r²SCAN", "program": "our DFT code", "energy_above_hull_meV_per_atom": 5, "magnetic_order": "ferrimagnetic", "kind_of_order_is_decided_in_this_method": false}, "notes_on_the_results": {"notes": ["Within 1.5 eV of the Fermi level the density of states, per eV and atom and averaged over about 0.1 eV, is highest (2.59) at −1.10 eV. It stays above half of that from −2.53 to −0.53 eV, which reaches beyond those 1.5 eV. Within 1.5 eV of the Fermi level it is lowest (0.25) at +1.45 eV.", "The remaining notes are on the crystal's structure and ground state.", "The magnetic order is undecided, since the lowest states are too close to rank with confidence. DFT often gives a metal weak moments that the real one lacks, so this one's may not be real."]}, "run_times": {"this_property": ["Our DFT code, r²SCAN single point with density of states, 2 runs (13 atoms, 19×19×19 k-mesh for the density of states, spin-polarised): 6.2 min (10×10×10 k-mesh) and 9.1 min (15×15×15 k-mesh) on 16 vCPUs (AMD EPYC)."]}}